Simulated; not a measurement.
{"formula": "Y2Sc2Si2N", "space_group": "I4/mmm", "property": "Bader charges", "method": {"name": "r²SCAN, with Bader's analysis of the density", "program": "our DFT code", "known_error": "In our tests on over 100 crystals, our DFT code's and VASP's mean charges of an element differed by 0.01 e in the median, and by about 0.3 e at most, in perchlorates, where our DFT code's match a calculation with all the electrons."}, "notes": ["A Bader charge is not an oxidation state: in a salt it's usually smaller, and in an alloy it also counts how the atoms share the space.", "Our own script averages the atoms' charges, and gives any maximum of the density on a bond between two like atoms of a non-metal or metalloid to those atoms.", "Electrons between the atoms, as in an electride, count as an atom's unless the density has a maximum there."], "caution": "The crystal's structure or ground state is in some doubt; see the notes after the results.", "structure": {"cell": {"a": 4.279, "c": 15.11}, "sites": [["Y", "4e", 0, 0, 0.1678], ["Sc", "4c", 0, 0.5, 0], ["Si", "4e", 0, 0, 0.3677], ["N", "2a", 0, 0, 0]], "relaxed_in": "r²SCAN", "starting_structure": "a guess, made by putting other elements into another crystal's structure, and relaxing or resizing it with learned potentials"}, "values": {"mean_charges_e": {"Y": 1.66, "Sc": 1.59, "Si": -2.28, "N": -1.94}, "mean_basin_volumes_Å3": {"Y": 17.0, "Sc": 10.5, "Si": 34.8, "N": 13.8}}, "ground_state": {"method": "r²SCAN", "program": "our DFT code", "energy_above_hull_meV_per_atom": 0, "magnetic_order": "ferromagnetic", "kind_of_order_is_decided_in_this_method": false}, "notes_on_the_results": {"notes": ["The remaining notes are on the crystal's structure and ground state.", "The magnetic order is undecided, since the lowest states are too close to rank with confidence. DFT often gives a metal weak moments that the real one lacks, so this one's may not be real."]}, "run_times": {"this_property": ["Our DFT code, r²SCAN single point with Bader charges (7 atoms, 800 k-points, spin-polarised): 52 s on 4 vCPUs (AMD EPYC)."]}}